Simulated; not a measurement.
{"formula": "La2WN4", "space_group": "Fddd", "property": "infrared spectrum", "method": {"name": "r²SCAN, from the harmonic vibrations at Γ and the Born charges", "program": "dft", "known_error": "In our tests of r²SCAN on 200 measured infrared and Raman lines of 41 crystals, half of the frequencies were within 1.6% and nine in ten within 7%, soft ones worst, but no intensity was compared with a measurement."}, "notes": ["By symmetry, the optical modes are 4Ag + 6B1g + 5B2g + 6B3g, seen in Raman spectra alone; 5B1u + 4B2u + 5B3u, seen in infrared spectra alone; and 4Au, seen in neither.", "Only a few kinds of bond are examined in naming a mode's motion, so it may also stretch others.", "The lines are at their harmonic, transverse frequencies. Stability away from Γ wasn't calculated. Intensities are areas, averaged over directions and for a mole of the formula as it's written. A relative one has the largest as 100, and is null where symmetry forbids the line. Brackets give the direction of the field that is absorbed. Only the main shares of the kinetic energy are given.", "The values leave out spin–orbit coupling.", "The remaining notes are on the crystal's structure and ground state.", "The gap in r²SCAN is typically 20 to 30% too narrow, by our tests."], "caution": "Some of these results are doubtful; see the notes after them.", "values": {"infrared_active_lines": 14, "strongest_line_cm-1": 693, "its_intensity_km_per_mol": 2272, "total_intensity_km_per_mol": 9979, "highest_polar_longitudinal_frequency_cm-1": 813, "lines": [{"frequency_cm-1": 62, "symmetry": "B3g", "relative_intensity": null, "raman_active": true, "kinetic_energy": "La 76%, W 15%"}, {"frequency_cm-1": 64, "symmetry": "B2g", "relative_intensity": null, "raman_active": true, "kinetic_energy": "La 58%, W 35%"}, {"frequency_cm-1": 80, "symmetry": "B3u (∥ a)", "relative_intensity": 3, "raman_active": false, "kinetic_energy": "La 84%"}, {"frequency_cm-1": 97, "symmetry": "B1g", "relative_intensity": null, "raman_active": true, "kinetic_energy": "W 65%, La 24%", "motion": "shifts WN₄ groups"}, {"frequency_cm-1": 111, "symmetry": "B3g", "relative_intensity": null, "raman_active": true, "kinetic_energy": "W 61%, La 31%", "motion": "shifts WN₄ groups"}, {"frequency_cm-1": 125, "symmetry": "B3g", "relative_intensity": null, "raman_active": true, "kinetic_energy": "La 87%"}, {"frequency_cm-1": 128, "symmetry": "B1u (∥ c)", "relative_intensity": 9, "raman_active": false, "kinetic_energy": "La 71%, W 26%"}, {"frequency_cm-1": 131, "symmetry": "B3u (∥ a)", "relative_intensity": 18, "raman_active": false, "kinetic_energy": "La 56%, W 30%"}, {"frequency_cm-1": 140, "symmetry": "Ag", "relative_intensity": null, "raman_active": true, "kinetic_energy": "La 100%"}, {"frequency_cm-1": 148, "symmetry": "Au", "relative_intensity": null, "raman_active": false, "kinetic_energy": "La 100%"}, {"frequency_cm-1": 154, "symmetry": "B1g", "relative_intensity": null, "raman_active": true, "kinetic_energy": "La 87%"}, {"frequency_cm-1": 167, "symmetry": "B1g", "relative_intensity": null, "raman_active": true, "kinetic_energy": "La 86%"}, {"frequency_cm-1": 173, "symmetry": "B1u (∥ c)", "relative_intensity": 11, "raman_active": false, "kinetic_energy": "La 73%, W 21%"}, {"frequency_cm-1": 177, "symmetry": "B2u (∥ b)", "relative_intensity": 21, "raman_active": false, "kinetic_energy": "La 46%, W 40%"}, {"frequency_cm-1": 190, "symmetry": "B2g", "relative_intensity": null, "raman_active": true, "kinetic_energy": "W 38%, La 35%, N 27%"}, {"frequency_cm-1": 199, "symmetry": "B2g", "relative_intensity": null, "raman_active": true, "kinetic_energy": "N 86%", "motion": "turns WN₄ groups"}, {"frequency_cm-1": 246, "symmetry": "B1g", "relative_intensity": null, "raman_active": true, "kinetic_energy": "N 92%", "motion": "turns WN₄ groups"}, {"frequency_cm-1": 266, "symmetry": "B3u (∥ a)", "relative_intensity": 0, "raman_active": false, "kinetic_energy": "N 93%", "motion": "turns WN₄ groups"}, {"frequency_cm-1": 267, "symmetry": "B1u (∥ c)", "relative_intensity": 0, "raman_active": false, "kinetic_energy": "N 96%", "motion": "turns WN₄ groups"}, {"frequency_cm-1": 288, "symmetry": "B2u (∥ b)", "relative_intensity": 2, "raman_active": false, "kinetic_energy": "N 97%", "motion": "turns WN₄ groups"}, {"frequency_cm-1": 291, "symmetry": "B3g", "relative_intensity": null, "raman_active": true, "kinetic_energy": "N 94%", "motion": "turns WN₄ groups"}, {"frequency_cm-1": 316, "symmetry": "B3u (∥ a)", "relative_intensity": 14, "raman_active": false, "kinetic_energy": "N 89%", "motion": "bends WN₄ groups"}, {"frequency_cm-1": 356, "symmetry": "Ag", "relative_intensity": null, "raman_active": true, "kinetic_energy": "N 100%", "motion": "bends WN₄ groups"}, {"frequency_cm-1": 365, "symmetry": "B1u (∥ c)", "relative_intensity": 45, "raman_active": false, "kinetic_energy": "N 93%", "motion": "bends WN₄ groups"}, {"frequency_cm-1": 391, "symmetry": "B3g", "relative_intensity": null, "raman_active": true, "kinetic_energy": "N 94%", "motion": "bends WN₄ groups"}, {"frequency_cm-1": 394, "symmetry": "Au", "relative_intensity": null, "raman_active": false, "kinetic_energy": "N 100%", "motion": "bends WN₄ groups"}, {"frequency_cm-1": 397, "symmetry": "B1g", "relative_intensity": null, "raman_active": true, "kinetic_energy": "N 95%", "motion": "bends WN₄ groups"}, {"frequency_cm-1": 412, "symmetry": "B2u (∥ b)", "relative_intensity": 53, "raman_active": false, "kinetic_energy": "N 86%", "motion": "bends WN₄ groups"}, {"frequency_cm-1": 432, "symmetry": "Ag", "relative_intensity": null, "raman_active": true, "kinetic_energy": "N 100%", "motion": "bends WN₄ groups"}, {"frequency_cm-1": 479, "symmetry": "B2g", "relative_intensity": null, "raman_active": true, "kinetic_energy": "N 88%", "motion": "bends WN₄ groups"}, {"frequency_cm-1": 539, "symmetry": "Au", "relative_intensity": null, "raman_active": false, "kinetic_energy": "N 100%", "motion": "bends WN₄ groups"}, {"frequency_cm-1": 693, "symmetry": "B3u (∥ a)", "relative_intensity": 100, "raman_active": false, "kinetic_energy": "N 89%", "motion": "stretches W–N antisymmetrically"}, {"frequency_cm-1": 695, "symmetry": "B3g", "relative_intensity": null, "raman_active": true, "kinetic_energy": "N 90%", "motion": "stretches W–N antisymmetrically"}, {"frequency_cm-1": 702, "symmetry": "B2u (∥ b)", "relative_intensity": 83, "raman_active": false, "kinetic_energy": "N 92%", "motion": "stretches W–N antisymmetrically"}, {"frequency_cm-1": 718, "symmetry": "B1u (∥ c)", "relative_intensity": 78, "raman_active": false, "kinetic_energy": "N 91%", "motion": "stretches W–N antisymmetrically"}, {"frequency_cm-1": 735, "symmetry": "B2g", "relative_intensity": null, "raman_active": true, "kinetic_energy": "N 93%", "motion": "stretches W–N antisymmetrically"}, {"frequency_cm-1": 752, "symmetry": "B1g", "relative_intensity": null, "raman_active": true, "kinetic_energy": "N 91%", "motion": "stretches W–N antisymmetrically"}, {"frequency_cm-1": 906, "symmetry": "Au", "relative_intensity": null, "raman_active": false, "kinetic_energy": "N 100%", "motion": "stretches W–N symmetrically"}, {"frequency_cm-1": 913, "symmetry": "Ag", "relative_intensity": null, "raman_active": true, "kinetic_energy": "N 100%", "motion": "stretches W–N symmetrically"}]}, "structure": {"origin_choice": 2, "cell": {"a": 6.758, "b": 10.691, "c": 13.222}, "sites": [["La", "16f", 0.125, 0.4369, 0.125], ["W", "8a", 0.125, 0.125, 0.125], ["N", "32h", 0.0324, 0.2631, 0.4477]], "relaxed_in": "r²SCAN", "starting_structure": "a guess, made by putting other elements into another crystal's structure, and relaxing or resizing it with learned potentials"}, "ground_state": {"method": "r²SCAN", "program": "dft", "energy_above_hull_meV_per_atom": 0, "magnetic_order": "none"}, "notes_on_the_results": {"notes": ["The second strongest line, at 702 cm⁻¹, is 83% as strong as the strongest, so a small error could make them change places.", "The Born charges, as means over directions and each element's atoms, are 4.35 for La, 3.50 for W and −3.05 for N. A line's dipole needn't follow from the mean Born charges, since their principal values run from 2.57 to 4.85 for W and from −4.59 to −1.70 for N."]}, "run_times": {"this_property": ["r²SCAN DFPT Γ-point phonons, permittivity and Born charges with their ground state (14 atoms, 75 k-points, further k-points of its own for the field's response): 42 s on 16 vCPUs (AMD EPYC)."]}}